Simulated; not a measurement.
{"formula": "GaIrCl6", "space_group": "C2", "property": "Bader charges", "method": {"name": "r²SCAN+rVV10, with Bader's analysis of the density", "program": "our DFT code", "known_error": "In our tests on over 100 crystals, our DFT code's and VASP's mean charges of an element differed by 0.01 e in the median, and by about 0.3 e at most, in perchlorates, where our DFT code's match a calculation with all the electrons."}, "notes": ["A Bader charge is not an oxidation state: in a salt it's usually smaller, and in an alloy it also counts how the atoms share the space.", "Our own script averages the atoms' charges, and gives any maximum of the density on a bond between two like atoms of a non-metal or metalloid to those atoms.", "The values leave out spin–orbit coupling.", "The remaining notes are on the crystal's structure and ground state.", "In our tests on compounds of Rh, Ir, Pd, Pt or Au with oxygen or a halogen, the gap in r²SCAN+rVV10 was typically 30 to 50% narrower than HSE06's, which may itself be too wide."], "structure": {"cell": {"a": 6.027, "b": 10.428, "c": 6.04, "beta": 108.7}, "sites": [["Ga", "2a", 0, 0, 0], ["Ir", "2a", 0, 0.3333, 0], ["Cl", "4c", 0.2211, 0.1689, 0.2328], ["Cl", "4c", 0.2464, 0.4897, 0.2308], ["Cl", "4c", 0.2467, 0.3416, 0.7695]], "relaxed_in": "r²SCAN+rVV10", "starting_structure": "a guess, made by putting other elements into another crystal's structure, and relaxing or resizing it with learned potentials"}, "values": {"mean_charges_e": {"Ga": 1.64, "Ir": 1.06, "Cl": -0.45}, "mean_basin_volumes_Å3": {"Ga": 9.2, "Ir": 14.6, "Cl": 26.0}}, "ground_state": {"method": "r²SCAN+rVV10", "program": "our DFT code", "energy_above_hull_meV_per_atom": 0, "magnetic_order": "none"}, "run_times": {"this_property": ["Our DFT code, r²SCAN+rVV10 single point with Bader charges (8 atoms, 6×6×6 k-mesh): 64 s on 4 vCPUs (Intel Xeon)."]}}